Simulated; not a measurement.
{"formula": "PtV2Te6", "space_group": "C2/m", "property": "altermagnetism and spin splitting", "method": {"name": "r²SCAN+rVV10", "program": "dft", "known_error": "Its classing of a given order agreed with a second analysis for all 137 antiferromagnets in our tests, so it is as sure as the calculated order and structure."}, "notes": ["The values leave out spin–orbit coupling."], "caution": "The crystal's structure or ground state is in some doubt; see the notes after the results.", "structure": {"cell": {"a": 13.454, "b": 3.461, "c": 11.034, "beta": 116.5}, "sites": [["Pt", "2a", 0, 0, 0], ["V", "4i", 0.3262, 0, 0.7107], ["Te", "4i", -0.0039, 0, 0.7606], ["Te", "4i", 0.2161, 0, 0.1277], ["Te", "4i", 0.3351, 0, 0.4574]], "relaxed_in": "r²SCAN+rVV10", "starting_structure": "a guess, made by putting other elements into a structure that a learned potential had relaxed, and scaling its cell"}, "values": {"is_altermagnet": false, "largest_spin_moment_within_a_sphere_μB": 0.63}, "ground_state": {"method": "r²SCAN+rVV10", "program": "dft", "energy_above_hull_meV_per_atom": 191, "magnetic_order": "antiferromagnetic"}, "notes_on_the_results": {"notes": ["In the calculated order, spins are opposed in all of the V–V pairs at 3.46 Å and in half at 4.51 Å. The real crystal's pattern can be another.", "It isn't an altermagnet, since a translation takes one spin's atoms to the other's, which makes the two spins' bands the same at every k-point. None of the orders that were searched is one.", "The remaining notes are on the crystal's structure and ground state.", "DFT often gives a metal weak moments that the real one lacks, so this one's may not be real."]}}